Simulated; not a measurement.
{"series": "Ordered monolayers: R–PO(OH)₂ → RPO₃H* + H*; bare wurtzite ZnO(10-10); 3.98 molecules per nm²", "what_changes": "the tail", "about": "These values are gathered from the members' own records, and the series may have further members that aren't given here. A pair of members is compared in the methods that have both. The methods disagree on it if two put it in opposite orders, each by more than any stated margin, and it's otherwise too close to tell if one is within that margin. Signs are counted likewise. A percentage is null where the mean size is within the margin. Agreement between methods doesn't show that they're right.", "quantities": [{"quantity": "the energy of the equation, per molecule, in eV", "methods_and_checks": ["Plane-wave PAW DFT in VASP 6.6.1, at 0 K with no vibrations. rev-vdW-DF2 relaxed the structures, and r²SCAN+rVV10, optB88-vdW and BEEF-vdW are single points on those. These calculations missed our marks against measured monolayers, as their changes of work function are off by 69 to 87%, mostly too negative, and their energies are unchecked. A second, harder search of 55 random layers found a packing over 0.1 eV lower for 3 of them, by up to 0.3 eV (16%). It moved their changes of work function, which depend strongly on the packing, by about 0.14 eV (12%) on average, and by up to 1.6 eV."], "members": [{"member": "R = ethyl", "note": "A proton has passed between the cell's heads, which hold 0 and 2 acidic H, so the equation gives only their average form.", "rev-vdW-DF2": -3.02, "r²SCAN+rVV10": -3.28, "optB88-vdW": -3.23, "BEEF-vdW": -2.63}, {"member": "R = butyl", "note": "A proton has passed between the cell's heads, which hold 0 and 2 acidic H, so the equation gives only their average form.", "rev-vdW-DF2": -3.15, "r²SCAN+rVV10": -3.41, "optB88-vdW": -3.42, "BEEF-vdW": -2.77}, {"member": "R = pentafluorophenyl", "note": "Protons moved as it relaxed. In each cell the molecules have given 3 to the face, where by the equation they give 2. The values are of the relaxed structure.", "rev-vdW-DF2": -3.2, "r²SCAN+rVV10": -3.62, "optB88-vdW": -3.59, "BEEF-vdW": -2.73}, {"member": "R = phenyl", "note": "Protons moved as it relaxed. In each cell the molecules have given 3 to the face, where by the equation they give 2. The values are of the relaxed structure.", "rev-vdW-DF2": -3.2, "r²SCAN+rVV10": -3.51, "optB88-vdW": -3.49, "BEEF-vdW": -2.76}, {"member": "R = benzyl", "note": "Protons moved as it relaxed. In each cell the molecules have given 3 to the face, where by the equation they give 2. The values are of the relaxed structure.", "rev-vdW-DF2": -3.25, "r²SCAN+rVV10": -3.57, "optB88-vdW": -3.58, "BEEF-vdW": -2.72}, {"member": "R = octyl", "note": "A proton has passed between the cell's heads, which hold 0 and 2 acidic H, so the equation gives only their average form.", "rev-vdW-DF2": -3.46, "r²SCAN+rVV10": -3.71, "optB88-vdW": -3.87, "BEEF-vdW": -3.08}, {"member": "R = 11-aminoundecyl", "note": "A proton has passed between the cell's heads, which hold 0 and 2 acidic H, so the equation gives only their average form.", "rev-vdW-DF2": -3.81, "r²SCAN+rVV10": -4.06, "optB88-vdW": -4.35, "BEEF-vdW": -3.27}, {"member": "R = 11-hydroxyundecyl", "note": "A proton has passed between the cell's heads, which hold 0 and 2 acidic H, so the equation gives only their average form.", "rev-vdW-DF2": -3.79, "r²SCAN+rVV10": -4.05, "optB88-vdW": -4.32, "BEEF-vdW": -3.24}, {"member": "R = undec-10-enyl", "note": "A proton has passed between the cell's heads, which hold 0 and 2 acidic H, so the equation gives only their average form.", "rev-vdW-DF2": -3.7, "r²SCAN+rVV10": -3.95, "optB88-vdW": -4.2, "BEEF-vdW": -3.19}, {"member": "R = undecyl", "note": "A proton has passed between the cell's heads, which hold 0 and 2 acidic H, so the equation gives only their average form.", "rev-vdW-DF2": -3.68, "r²SCAN+rVV10": -3.98, "optB88-vdW": -4.2, "BEEF-vdW": -3.14}, {"member": "R = 12,12,12-trifluorododecyl", "note": "Protons moved as it relaxed. In each cell the molecules have given 3 to the face, where by the equation they give 2. The values are of the relaxed structure.", "rev-vdW-DF2": -3.81, "r²SCAN+rVV10": -4.11, "optB88-vdW": -4.39, "BEEF-vdW": -3.31}, {"member": "R = biphenyl-4-yl", "note": "Protons moved as it relaxed. In each cell the molecules have given 3 to the face, where by the equation they give 2. The values are of the relaxed structure.", "rev-vdW-DF2": -3.55, "r²SCAN+rVV10": -3.87, "optB88-vdW": -3.97, "BEEF-vdW": -3.09}, {"member": "R = dodecyl", "note": "A proton has passed between the cell's heads, which hold 0 and 2 acidic H, so the equation gives only their average form.", "rev-vdW-DF2": -3.79, "r²SCAN+rVV10": -4.03, "optB88-vdW": -4.34, "BEEF-vdW": -3.27}, {"member": "R = octadecyl", "note": "A proton has passed between the cell's heads, which hold 0 and 2 acidic H, so the equation gives only their average form.", "rev-vdW-DF2": -4.31, "r²SCAN+rVV10": -4.56, "optB88-vdW": -5.08, "BEEF-vdW": -3.66}], "agreement": {"margin": 0.1, "all methods": {"on_each_member's_sign": {"agree": 14, "disagree": 0}, "on_each_pair's_order": {"agree": 65, "disagree": 0, "too_close_to_tell": 26}}, "r²SCAN+rVV10 against rev-vdW-DF2": {"on_each_member's_sign": {"agree": 14, "disagree": 0}, "on_each_pair's_order": {"agree": 70, "disagree": 0, "too_close_to_tell": 21}, "mean_difference": -0.285, "mean_absolute_difference_as_percent_of_the_mean_size": 8.0, "mean_absolute_difference_in_changes_between_members_as_percent_of_their_mean_size": 12.2}, "optB88-vdW against rev-vdW-DF2": {"on_each_member's_sign": {"agree": 14, "disagree": 0}, "on_each_pair's_order": {"agree": 75, "disagree": 0, "too_close_to_tell": 16}, "mean_difference": -0.451, "mean_absolute_difference_as_percent_of_the_mean_size": 12.7, "mean_absolute_difference_in_changes_between_members_as_percent_of_their_mean_size": 42.0}, "BEEF-vdW against rev-vdW-DF2": {"on_each_member's_sign": {"agree": 14, "disagree": 0}, "on_each_pair's_order": {"agree": 68, "disagree": 0, "too_close_to_tell": 23}, "mean_difference": 0.49, "mean_absolute_difference_as_percent_of_the_mean_size": 13.8, "mean_absolute_difference_in_changes_between_members_as_percent_of_their_mean_size": 21.3}}}, {"quantity": "the change of work function, in eV", "methods_and_checks": ["Plane-wave PAW DFT in VASP 6.6.1, at 0 K with no vibrations. rev-vdW-DF2 relaxed the structures, and r²SCAN+rVV10, optB88-vdW and BEEF-vdW are single points on those. These calculations missed our marks against measured monolayers, as their changes of work function are off by 69 to 87%, mostly too negative, and their energies are unchecked. A second, harder search of 55 random layers found a packing over 0.1 eV lower for 3 of them, by up to 0.3 eV (16%). It moved their changes of work function, which depend strongly on the packing, by about 0.14 eV (12%) on average, and by up to 1.6 eV."], "members": [{"member": "R = ethyl", "note": "A proton has passed between the cell's heads, which hold 0 and 2 acidic H, so the equation gives only their average form.", "rev-vdW-DF2": -0.25, "r²SCAN+rVV10": -0.14, "optB88-vdW": -0.25, "BEEF-vdW": -0.11}, {"member": "R = butyl", "note": "A proton has passed between the cell's heads, which hold 0 and 2 acidic H, so the equation gives only their average form.", "rev-vdW-DF2": -0.3, "r²SCAN+rVV10": -0.19, "optB88-vdW": -0.29, "BEEF-vdW": -0.16}, {"member": "R = pentafluorophenyl", "note": "Protons moved as it relaxed. In each cell the molecules have given 3 to the face, where by the equation they give 2. The values are of the relaxed structure.", "rev-vdW-DF2": 1.11, "r²SCAN+rVV10": 1.18, "optB88-vdW": 1.13, "BEEF-vdW": 1.3}, {"member": "R = phenyl", "note": "Protons moved as it relaxed. In each cell the molecules have given 3 to the face, where by the equation they give 2. The values are of the relaxed structure.", "rev-vdW-DF2": -0.58, "r²SCAN+rVV10": -0.48, "optB88-vdW": -0.57, "BEEF-vdW": -0.43}, {"member": "R = benzyl", "note": "Protons moved as it relaxed. In each cell the molecules have given 3 to the face, where by the equation they give 2. The values are of the relaxed structure.", "rev-vdW-DF2": -0.04, "r²SCAN+rVV10": 0.08, "optB88-vdW": -0.04, "BEEF-vdW": 0.11}, {"member": "R = octyl", "note": "A proton has passed between the cell's heads, which hold 0 and 2 acidic H, so the equation gives only their average form.", "rev-vdW-DF2": -0.29, "r²SCAN+rVV10": -0.18, "optB88-vdW": -0.28, "BEEF-vdW": -0.15}, {"member": "R = 11-aminoundecyl", "note": "A proton has passed between the cell's heads, which hold 0 and 2 acidic H, so the equation gives only their average form.", "rev-vdW-DF2": -0.87, "r²SCAN+rVV10": -0.77, "optB88-vdW": -0.86, "BEEF-vdW": -0.71}, {"member": "R = 11-hydroxyundecyl", "note": "A proton has passed between the cell's heads, which hold 0 and 2 acidic H, so the equation gives only their average form.", "rev-vdW-DF2": 0.77, "r²SCAN+rVV10": 0.88, "optB88-vdW": 0.78, "BEEF-vdW": 0.91}, {"member": "R = undec-10-enyl", "note": "A proton has passed between the cell's heads, which hold 0 and 2 acidic H, so the equation gives only their average form.", "rev-vdW-DF2": 0.23, "r²SCAN+rVV10": 0.35, "optB88-vdW": 0.23, "BEEF-vdW": 0.36}, {"member": "R = undecyl", "note": "A proton has passed between the cell's heads, which hold 0 and 2 acidic H, so the equation gives only their average form.", "rev-vdW-DF2": -0.28, "r²SCAN+rVV10": -0.17, "optB88-vdW": -0.27, "BEEF-vdW": -0.14}, {"member": "R = 12,12,12-trifluorododecyl", "note": "Protons moved as it relaxed. In each cell the molecules have given 3 to the face, where by the equation they give 2. The values are of the relaxed structure.", "rev-vdW-DF2": 0.72, "r²SCAN+rVV10": 0.84, "optB88-vdW": 0.73, "BEEF-vdW": 0.89}, {"member": "R = biphenyl-4-yl", "note": "Protons moved as it relaxed. In each cell the molecules have given 3 to the face, where by the equation they give 2. The values are of the relaxed structure.", "rev-vdW-DF2": -0.57, "r²SCAN+rVV10": -0.47, "optB88-vdW": -0.56, "BEEF-vdW": -0.41}, {"member": "R = dodecyl", "note": "A proton has passed between the cell's heads, which hold 0 and 2 acidic H, so the equation gives only their average form.", "rev-vdW-DF2": -0.11, "r²SCAN+rVV10": 0.0, "optB88-vdW": -0.1, "BEEF-vdW": 0.03}, {"member": "R = octadecyl", "note": "A proton has passed between the cell's heads, which hold 0 and 2 acidic H, so the equation gives only their average form.", "rev-vdW-DF2": -0.33, "r²SCAN+rVV10": -0.22, "optB88-vdW": -0.33, "BEEF-vdW": -0.19}], "agreement": {"margin": 0.3, "all methods": {"on_each_member's_sign": {"agree": 6, "disagree": 0, "too_close_to_tell": 8}, "on_each_pair's_order": {"agree": 55, "disagree": 0, "too_close_to_tell": 36}}, "r²SCAN+rVV10 against rev-vdW-DF2": {"on_each_member's_sign": {"agree": 6, "disagree": 0, "too_close_to_tell": 8}, "on_each_pair's_order": {"agree": 56, "disagree": 0, "too_close_to_tell": 35}, "mean_difference": 0.107, "mean_absolute_difference_as_percent_of_the_mean_size": 23.3, "mean_absolute_difference_in_changes_between_members_as_percent_of_their_mean_size": 1.9}, "optB88-vdW against rev-vdW-DF2": {"on_each_member's_sign": {"agree": 7, "disagree": 0, "too_close_to_tell": 7}, "on_each_pair's_order": {"agree": 57, "disagree": 0, "too_close_to_tell": 34}, "mean_difference": 0.00786, "mean_absolute_difference_as_percent_of_the_mean_size": 1.7, "mean_absolute_difference_in_changes_between_members_as_percent_of_their_mean_size": 0.9}, "BEEF-vdW against rev-vdW-DF2": {"on_each_member's_sign": {"agree": 6, "disagree": 0, "too_close_to_tell": 8}, "on_each_pair's_order": {"agree": 56, "disagree": 0, "too_close_to_tell": 35}, "mean_difference": 0.149, "mean_absolute_difference_as_percent_of_the_mean_size": 32.4, "mean_absolute_difference_in_changes_between_members_as_percent_of_their_mean_size": 2.6}}}]}